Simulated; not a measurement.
{"series": "Adsorption of the hydrides of C, N, O and F on AlN(0001), with NH₂ on three in four of the top Al atoms and NH₃ on the rest, beyond DFT", "what_changes": "the element", "about": "These values are gathered from the members' own records, and the series may have further members that aren't given here. A pair of members is compared in the methods that have both. The methods disagree on it if two put it in opposite orders, each by more than any stated margin, and it's otherwise too close to tell if one is within that margin. Signs are counted likewise. A percentage is null where the mean size is within the margin. Agreement between methods doesn't show that they're right.", "quantities": [{"quantity": "adsorption energy, in eV", "methods_and_checks": ["Plane-wave PAW DFT, with one adsorbate in a periodic slab's cell. A learned potential proposed the poses, r²SCAN+rVV10 relaxed the best, and the other functionals took its lowest structure, which they relaxed again on metals and left as it was elsewhere, so another form may be lower in them. Each value is for the lowest structure found in which the adsorbate stays whole, counted from the clean slab and the free adsorbate, and is negative for binding. A member that reacted in every start, or in effect in its lowest structure, is missing. Reactions weren't searched for and no barrier was calculated, so a member with no remark on a lower product may be only metastable too. Members can also differ in their cell, as each one's coverage shows, and unlike surfaces in their slab's thickness and in how fully they're ended. The methods beyond DFT are single points on r²SCAN+rVV10's structures. The RPA takes the whole slab and PBEsol's orbitals, and rSE adds renormalised single excitations. A CCSD(T)-corrected value is RPA+rSE's on the slab, or failing that r²SCAN+rVV10's, plus CCSD(T)'s difference from it on a capped cluster."], "members": [{"member": "NH3", "note": "1.0 per nm²; hydrogen-bonded; in r²SCAN+rVV10 its class is unchecked against measurements; in RPA+rSE its class is unchecked against measurements", "RPA+rSE": -0.23, "RPA": -0.16, "r²SCAN+rVV10": -0.26, "rev-vdW-DF2": -0.24, "RPBE-D3": -0.22, "HSE06-D3": -0.25, "ωB97M-V": -0.24}, {"member": "H2O", "note": "1.0 per nm²; hydrogen-bonded; in r²SCAN+rVV10 its class is unchecked against measurements; in RPA+rSE its class is unchecked against measurements", "RPA+rSE": -0.31, "RPA": -0.24, "r²SCAN+rVV10": -0.36, "rev-vdW-DF2": -0.31, "RPBE-D3": -0.32, "HSE06-D3": -0.33, "ωB97M-V": -0.32}, {"member": "HF", "note": "1.0 per nm²; hydrogen-bonded; the search also met a lower product of a reaction, at -1.66 eV in r²SCAN+rVV10; in r²SCAN+rVV10 its class is unchecked against measurements; in RPA+rSE its class is unchecked against measurements", "RPA+rSE": -0.38, "RPA": -0.25, "r²SCAN+rVV10": -0.48, "rev-vdW-DF2": -0.4, "RPBE-D3": -0.4, "HSE06-D3": -0.41, "ωB97M-V": -0.34}], "agreement": {"margin": 0.05, "all methods": {"on_each_member's_sign": {"agree": 3, "disagree": 0}, "on_each_pair's_order": {"agree": 2, "disagree": 0, "too_close_to_tell": 1}}, "RPA against RPA+rSE": {"on_each_member's_sign": {"agree": 3, "disagree": 0}, "on_each_pair's_order": {"agree": 2, "disagree": 0, "too_close_to_tell": 1}, "mean_difference": 0.09, "mean_absolute_difference_as_percent_of_the_mean_size": 29.3, "mean_absolute_difference_in_changes_between_members_as_percent_of_their_mean_size": 40.0}, "r²SCAN+rVV10 against RPA+rSE": {"on_each_member's_sign": {"agree": 3, "disagree": 0}, "on_each_pair's_order": {"agree": 3, "disagree": 0}, "mean_difference": -0.06, "mean_absolute_difference_as_percent_of_the_mean_size": 19.6, "mean_absolute_difference_in_changes_between_members_as_percent_of_their_mean_size": 46.7}, "rev-vdW-DF2 against RPA+rSE": {"on_each_member's_sign": {"agree": 3, "disagree": 0}, "on_each_pair's_order": {"agree": 3, "disagree": 0}, "mean_difference": -0.01, "mean_absolute_difference_as_percent_of_the_mean_size": 3.3, "mean_absolute_difference_in_changes_between_members_as_percent_of_their_mean_size": 13.3}, "RPBE-D3 against RPA+rSE": {"on_each_member's_sign": {"agree": 3, "disagree": 0}, "on_each_pair's_order": {"agree": 3, "disagree": 0}, "mean_difference": -0.00667, "mean_absolute_difference_as_percent_of_the_mean_size": 4.3, "mean_absolute_difference_in_changes_between_members_as_percent_of_their_mean_size": 20.0}, "HSE06-D3 against RPA+rSE": {"on_each_member's_sign": {"agree": 3, "disagree": 0}, "on_each_pair's_order": {"agree": 3, "disagree": 0}, "mean_difference": -0.0233, "mean_absolute_difference_as_percent_of_the_mean_size": 7.6, "mean_absolute_difference_in_changes_between_members_as_percent_of_their_mean_size": 6.7}, "ωB97M-V against RPA+rSE": {"on_each_member's_sign": {"agree": 3, "disagree": 0}, "on_each_pair's_order": {"agree": 2, "disagree": 0, "too_close_to_tell": 1}, "mean_difference": 0.00667, "mean_absolute_difference_as_percent_of_the_mean_size": 6.5, "mean_absolute_difference_in_changes_between_members_as_percent_of_their_mean_size": 33.3}}}]}